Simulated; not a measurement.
{"material": "P6₃mc CdS(10-10) on R-3m CdCN₂(01-12)", "family": "junctions of semiconductors and insulators", "design": {"substrate": "CdCN2", "film": "CdS", "fit": 1}, "method": "One abrupt interface between two stoichiometric slabs in vacuum, at 0 K, with the film strained to the substrate. Indices are on the axes of each space group's standard setting. Each crystal was relaxed beforehand in r²SCAN+rVV10 in VASP. The learned potential PET-MAD ranked its faces and endings, and with D3 chose the arrangement, and but for magnetic metals and some other magnets set the film's thinning and inner displacements and each slab's far face, which DFT holds as they are. r²SCAN+rVV10 in our DFT code (PAW, 480 eV, dipole correction) relaxed up to 6 Å on each side of the interface, and the same atoms of each slab alone, for up to three pairs of endings. The values are those of the pair with the highest work of separation less the cost of its two cuts, which is the potential's less what the bare slabs gain in DFT. Band edges are those of the unstrained bulk crystals in HSE06, plus any spin–orbit shift from r²SCAN in VASP, lined up by the atoms' potentials in each slab's middle, and followed to the interface along any field there.", "check_against_measurements": {"summary": "The valence offsets were compared with published measurements on 103 pairs, whatever face was measured, and the conduction offsets on 40, many of them derived from measured gaps. They were 0.91 and 0.93 eV off (root mean square). Half of the valence offsets were within 0.38 eV, but 19 missed by over 1 eV, and the worst by 3.9 eV. Sorted afterwards, those with a face that is said to be made neutral by a partly filled plane, or with a warning of a field, did no better than predicting no change, and those with a gap of over 6 eV were about 1.2 eV off. The work and the dipole are unchecked. About a fifth of the library was added after this comparison: most of its magnets, ordered alloys and semimetals, every crystal of over 24 atoms, and those with Pr, Nd or a noble gas.", "properties": {"valence offset": {"bar": "missed, with a mean error in a change of 0.92 eV, against a bar of 0.35 and 1.76 for predicting no change", "least_change_taken_as_resolved": "0.95 eV"}, "conduction offset": {"bar": "missed, with a mean error in a change of 0.70 eV, against a bar of 0.35 and 1.42 for predicting no change", "least_change_taken_as_resolved": "0.95 eV"}}}, "known_limit": "Our DFT code often warns that a k-mesh, which is shifted off Γ, lacks the crystal's symmetry. For 107 bulk crystals with that warning, the HSE06 gaps were within 0.1 eV of VASP's. Its effect on the slabs is untested.", "warnings": ["Nothing tests how far the two crystals would react in time, or whether this interface could be grown. Other faces, endings or oxygen contents can give very different values."], "substrate": {"formula": "CdCN2", "space_group": "R-3m", "lattice_lengths_A": [3.533, 3.533, 14.586], "face": "(01-12)", "cells_in_the_ending": 1, "outer_planes_before_relaxing": "N, CdC at 0.5 Å, N at 1.0 Å, N at 2.8 Å", "on_the_relaxed_bare_face": "each element's outermost atom lies at a depth of 0.0 Å for N, 0.3 Å for C and 0.4 Å for Cd", "hse06_gap_eV": 3.6, "r2scan_rvv10_gap_without_spin_orbit_coupling_eV": 2.73, "spin_orbit_coupling_included": true, "bare_ionisation_energy_eV": 5.71, "bare_electron_affinity_eV": 2.11}, "film": {"formula": "CdS", "space_group": "P6_3mc", "lattice_lengths_A": [4.149, 4.149, 6.761], "face": "(10-10)", "cells_in_the_ending": 1, "outer_planes_before_relaxing": "CdS, CdS at 1.2 Å", "on_the_relaxed_bare_face": "each element's outermost atom lies at a depth of 0.0 Å for S and 0.8 Å for Cd", "note": "The lattice lengths are the unstrained crystal's, and the bare levels the strained film's.", "hse06_gap_eV": 2.19, "r2scan_rvv10_gap_without_spin_orbit_coupling_eV": 1.59, "spin_orbit_coupling_included": true, "bare_ionisation_energy_eV": 6.76, "bare_electron_affinity_eV": 4.57}, "fit": "4 cells of CdS(10-10) on 6 of CdCN₂(01-12), with [0001] along [2-1-10], in 111.8 Å² and 264 atoms; the film is strained by +4.5% and −4.7% in the plane and +0.4% along its normal", "values": {"valence_offset_eV": -0.27, "conduction_offset_eV": -1.67, "work_of_separation_J_per_m2": 0.51, "shortest_distance_across_A": 2.36, "interface_dipole_eV": 0.78, "alignment": "staggered (type II), with the lower conduction edge in CdS and the higher valence edge in CdCN₂"}, "standard_errors": {}, "definitions": {"valence_offset_eV": "The film's valence edge less the substrate's.", "conduction_offset_eV": "The film's conduction edge less the substrate's.", "work_of_separation_J_per_m2": "The energy to part the interface into two relaxed slabs, with the film still strained.", "shortest_distance_across_A": "The shortest distance between an atom of the substrate and one of the film.", "interface_dipole_eV": "How far joining raises the film's levels against the substrate's, from where a common vacuum level puts them."}, "search": ["the learned potential PET-MAD, with D3's dispersion, relaxed 32 placings, and has a work of separation of 0.45 J/m² for this one", "CdCN₂ ends, before relaxing and in one cell of its face, in N, CdC at 0.5 Å, N at 1.0 Å, N at 2.8 Å", "CdS ends, before relaxing and in one cell of its face, in CdS, CdS at 1.2 Å"], "other_endings": [], "bonding": "shortest distance across 2.36 Å (Cd–N, the film's atom first); contacts within 1.17 times their covalent radii and 0.7 Å of both atoms' shortest: Cd–N 2.7 per nm² at 2.36–2.47 Å, S–Cd 2.7 per nm² at 2.65–2.87 Å", "structure": {"cell_A": [[7.066, 0.0, 0.0], [0.0, 15.818, 0.0], [0.0, 0.0, 53.76]], "symbols": "N Cd C N N Cd C N N Cd C N N Cd C N N Cd C N N Cd C N N Cd C N N Cd C N N Cd C N N Cd C N N Cd C N N Cd C N N Cd C N N Cd C N N Cd C N N Cd C N N Cd C N N Cd C N N Cd C N N Cd C N N Cd C N N Cd C N N Cd C N N Cd C N N Cd C N N Cd C N N Cd C N N Cd C N N Cd C N N Cd C N N Cd C N N Cd C N N Cd C N N Cd C N N Cd C N N Cd C N N Cd C N N Cd C N N Cd C N N Cd C N N Cd C N N Cd C N Cd S Cd S Cd S Cd S Cd S Cd S Cd S Cd S Cd S Cd S Cd S Cd S Cd S Cd S Cd S Cd S Cd S Cd S Cd S Cd S Cd S Cd S Cd S Cd S Cd S Cd S Cd S Cd S Cd S Cd S Cd S Cd S Cd S Cd S Cd S Cd S Cd S Cd S Cd S Cd S Cd S Cd S Cd S Cd S Cd S Cd S Cd S Cd S", "substrate_atoms": 168, "positions_from_the_learned_potential_A": [[1.77, 1.88, 7.24], [0.0, 3.27, 7.64], [1.77, 0.7, 7.55], [1.77, 4.78, 7.89], [3.53, 3.13, 9.99], [1.77, 4.62, 10.33], [7.07, 1.98, 10.4], [0.0, 0.82, 10.8], [1.77, 4.31, 12.69], [0.0, 0.54, 13.16], [1.77, 3.17, 13.16], [1.77, 2.04, 13.64], [3.53, 0.22, 15.51], [1.77, 1.72, 15.98], [0.0, 4.36, 15.98], [0.0, 3.22, 16.46], [1.77, 1.4, 18.33], [0.0, 2.91, 18.81], [1.77, 0.27, 18.81], [1.77, 4.41, 19.28], [3.51, 2.67, 21.18], [1.75, 4.13, 21.55], [0.05, 1.49, 21.65], [0.06, 0.36, 22.1], [2.04, 3.82, 24.91], [7.02, 0.13, 24.51], [2.01, 2.6, 24.98], [1.93, 1.38, 25.09], [1.77, 7.15, 7.24], [0.0, 8.54, 7.64], [1.77, 5.98, 7.55], [1.77, 10.06, 7.89], [3.53, 8.4, 9.99], [1.77, 9.89, 10.33], [7.07, 7.25, 10.4], [0.0, 6.09, 10.8], [1.77, 9.58, 12.69], [0.0, 5.81, 13.16], [1.77, 8.45, 13.16], [1.77, 7.31, 13.64], [3.53, 5.49, 15.51], [1.77, 6.99, 15.98], [0.0, 9.63, 15.98], [0.0, 8.5, 16.46], [1.77, 6.68, 18.33], [0.0, 8.18, 18.81], [1.77, 5.54, 18.81], [1.77, 9.68, 19.28], [3.52, 7.89, 21.18], [1.72, 9.37, 21.64], [0.06, 6.71, 21.69], [0.11, 5.59, 22.18], [1.69, 9.19, 24.12], [6.98, 5.41, 24.64], [1.71, 8.0, 24.48], [1.74, 6.83, 24.84], [1.77, 12.42, 7.24], [0.0, 13.82, 7.64], [1.77, 11.25, 7.55], [1.77, 15.33, 7.89], [3.53, 13.68, 9.99], [1.77, 15.17, 10.33], [7.07, 12.52, 10.4], [0.0, 11.37, 10.8], [1.77, 14.85, 12.69], [0.0, 11.08, 13.16], [1.77, 13.72, 13.16], [1.77, 12.59, 13.64], [3.53, 10.76, 15.51], [1.77, 12.27, 15.98], [0.0, 14.9, 15.98], [0.0, 13.77, 16.46], [1.77, 11.95, 18.33], [0.0, 13.45, 18.81], [1.77, 10.81, 18.81], [1.77, 14.95, 19.28], [3.54, 13.18, 21.16], [1.75, 14.62, 21.63], [0.01, 12.01, 21.62], [0.03, 10.88, 22.08], [1.77, 14.39, 24.05], [6.99, 10.69, 24.61], [1.85, 13.25, 24.5], [1.91, 12.1, 24.95], [5.3, 1.88, 7.24], [3.54, 3.27, 7.64], [5.3, 0.7, 7.55], [5.3, 4.78, 7.89], [7.06, 3.13, 9.99], [5.3, 4.62, 10.33], [3.53, 1.98, 10.4], [3.53, 0.82, 10.8], [5.3, 4.31, 12.69], [3.53, 0.54, 13.16], [5.3, 3.17, 13.16], [5.3, 2.04, 13.64], [7.07, 0.22, 15.51], [5.3, 1.72, 15.98], [3.53, 4.36, 15.98], [3.53, 3.22, 16.46], [5.3, 1.4, 18.33], [3.53, 2.91, 18.81], [5.3, 0.27, 18.81], [5.3, 4.41, 19.28], [0.03, 2.63, 21.19], [5.33, 4.15, 21.62], [3.5, 1.5, 21.56], [3.5, 0.33, 21.92], [5.31, 3.98, 23.91], [3.58, 0.11, 24.23], [5.27, 2.78, 24.25], [5.25, 1.62, 24.55], [5.3, 7.15, 7.24], [3.54, 8.54, 7.64], [5.3, 5.98, 7.55], [5.3, 10.06, 7.89], [7.06, 8.4, 9.99], [5.3, 9.89, 10.33], [3.53, 7.25, 10.4], [3.53, 6.09, 10.8], [5.3, 9.58, 12.69], [3.53, 5.81, 13.16], [5.3, 8.45, 13.16], [5.3, 7.31, 13.64], [7.07, 5.49, 15.51], [5.3, 6.99, 15.98], [3.53, 9.63, 15.98], [3.53, 8.5, 16.46], [5.3, 6.68, 18.33], [3.53, 8.18, 18.81], [5.3, 5.54, 18.81], [5.3, 9.68, 19.28], [7.06, 7.84, 21.2], [5.32, 9.39, 21.64], [3.48, 6.74, 21.59], [3.47, 5.59, 22.0], [5.26, 9.21, 24.01], [3.52, 5.43, 24.32], [5.21, 8.01, 24.34], [5.19, 6.84, 24.63], [5.3, 12.42, 7.24], [3.54, 13.82, 7.64], [5.3, 11.25, 7.55], [5.3, 15.33, 7.89], [7.06, 13.68, 9.99], [5.3, 15.17, 10.33], [3.53, 12.52, 10.4], [3.53, 11.37, 10.8], [5.3, 14.85, 12.69], [3.53, 11.08, 13.16], [5.3, 13.72, 13.16], [5.3, 12.59, 13.64], [7.07, 10.76, 15.51], [5.3, 12.27, 15.98], [3.53, 14.9, 15.98], [3.53, 13.77, 16.46], [5.3, 11.95, 18.33], [3.53, 13.45, 18.81], [5.3, 10.81, 18.81], [5.3, 14.95, 19.28], [7.06, 13.16, 21.16], [5.33, 14.68, 21.6], [3.51, 12.01, 21.53], [3.48, 10.85, 21.9], [5.29, 14.51, 23.96], [3.5, 10.63, 24.25], [5.24, 13.29, 24.17], [5.2, 12.1, 24.33], [5.27, 12.17, 45.74], [3.0, 12.17, 46.52], [2.2, 10.19, 45.22], [6.65, 10.19, 45.08], [5.73, 14.15, 42.69], [3.18, 14.14, 42.81], [2.26, 12.16, 41.52], [6.76, 12.17, 41.5], [5.79, 12.16, 39.15], [3.22, 12.17, 39.17], [2.26, 10.19, 37.91], [6.76, 10.19, 37.89], [5.79, 14.14, 35.54], [3.22, 14.15, 35.56], [2.26, 12.16, 34.3], [6.76, 12.17, 34.28], [5.79, 12.16, 31.93], [3.22, 12.17, 31.95], [2.28, 10.2, 30.68], [6.79, 10.18, 30.77], [5.73, 14.0, 28.34], [3.16, 14.21, 28.27], [1.99, 12.21, 27.31], [6.61, 12.01, 27.14], [5.27, 0.31, 45.74], [3.0, 0.3, 46.52], [2.2, 14.14, 45.22], [6.65, 14.15, 45.08], [5.73, 2.28, 42.69], [3.18, 2.28, 42.81], [2.26, 0.3, 41.52], [6.76, 0.31, 41.5], [5.79, 0.3, 39.15], [3.22, 0.31, 39.17], [2.26, 14.14, 37.91], [6.76, 14.15, 37.89], [5.79, 2.27, 35.54], [3.22, 2.29, 35.56], [2.26, 0.3, 34.3], [6.76, 0.31, 34.28], [5.79, 0.3, 31.93], [3.22, 0.31, 31.95], [2.25, 14.15, 30.67], [6.75, 14.13, 30.68], [5.78, 2.26, 28.2], [3.23, 2.36, 28.43], [2.03, 0.47, 27.36], [6.65, 0.17, 27.14], [5.27, 4.26, 45.74], [3.0, 4.26, 46.52], [2.2, 2.28, 45.22], [6.65, 2.28, 45.08], [5.73, 6.24, 42.69], [3.18, 6.23, 42.81], [2.26, 4.25, 41.52], [6.76, 4.26, 41.5], [5.79, 4.25, 39.15], [3.22, 4.26, 39.17], [2.26, 2.28, 37.91], [6.76, 2.28, 37.89], [5.79, 6.23, 35.54], [3.22, 6.24, 35.56], [2.26, 4.25, 34.3], [6.76, 4.26, 34.28], [5.79, 4.25, 31.93], [3.22, 4.26, 31.95], [2.19, 2.28, 30.76], [6.72, 2.28, 30.62], [5.79, 6.34, 28.34], [3.22, 6.21, 28.36], [2.0, 4.26, 27.36], [6.62, 4.35, 27.07], [5.27, 8.21, 45.74], [3.0, 8.21, 46.52], [2.2, 6.24, 45.22], [6.65, 6.24, 45.08], [5.73, 10.19, 42.69], [3.18, 10.19, 42.81], [2.26, 8.21, 41.52], [6.76, 8.22, 41.5], [5.79, 8.21, 39.15], [3.22, 8.22, 39.17], [2.26, 6.23, 37.91], [6.76, 6.24, 37.89], [5.79, 10.18, 35.54], [3.22, 10.19, 35.56], [2.26, 8.21, 34.3], [6.76, 8.22, 34.28], [5.79, 8.21, 31.93], [3.22, 8.22, 31.95], [2.24, 6.23, 30.73], [6.76, 6.24, 30.7], [5.75, 10.12, 28.48], [3.18, 10.2, 28.28], [1.92, 8.15, 27.56], [6.63, 8.29, 27.07]], "relaxed_positions_A": [[1.77, 1.88, 7.24], [0.0, 3.27, 7.64], [1.77, 0.7, 7.55], [1.77, 4.78, 7.89], [3.53, 3.13, 9.99], [1.77, 4.62, 10.33], [7.07, 1.98, 10.4], [0.0, 0.82, 10.8], [1.77, 4.31, 12.69], [0.0, 0.54, 13.16], [1.77, 3.17, 13.16], [1.77, 2.04, 13.64], [3.53, 0.22, 15.51], [1.77, 1.72, 15.98], [0.0, 4.36, 15.98], [0.0, 3.22, 16.46], [1.77, 1.4, 18.33], [0.0, 2.91, 18.81], [1.77, 0.27, 18.81], [1.77, 4.41, 19.28], [3.5, 2.66, 21.18], [1.75, 4.13, 21.55], [0.05, 1.49, 21.65], [0.06, 0.36, 22.12], [2.06, 3.83, 24.94], [7.01, 0.12, 24.52], [2.02, 2.6, 24.97], [1.92, 1.38, 25.06], [1.77, 7.15, 7.24], [0.0, 8.54, 7.64], [1.77, 5.98, 7.55], [1.77, 10.06, 7.89], [3.53, 8.4, 9.99], [1.77, 9.89, 10.33], [7.07, 7.25, 10.4], [0.0, 6.09, 10.8], [1.77, 9.58, 12.69], [0.0, 5.81, 13.16], [1.77, 8.45, 13.16], [1.77, 7.31, 13.64], [3.53, 5.49, 15.51], [1.77, 6.99, 15.98], [0.0, 9.63, 15.98], [0.0, 8.5, 16.46], [1.77, 6.68, 18.33], [0.0, 8.18, 18.81], [1.77, 5.54, 18.81], [1.77, 9.68, 19.28], [3.52, 7.89, 21.17], [1.72, 9.37, 21.64], [0.06, 6.72, 21.68], [0.12, 5.6, 22.19], [1.69, 9.16, 24.09], [6.99, 5.42, 24.63], [1.73, 7.99, 24.48], [1.76, 6.84, 24.89], [1.77, 12.42, 7.24], [0.0, 13.82, 7.64], [1.77, 11.25, 7.55], [1.77, 15.33, 7.89], [3.53, 13.68, 9.99], [1.77, 15.17, 10.33], [7.07, 12.52, 10.4], [0.0, 11.37, 10.8], [1.77, 14.85, 12.69], [0.0, 11.08, 13.16], [1.77, 13.72, 13.16], [1.77, 12.59, 13.64], [3.53, 10.76, 15.51], [1.77, 12.27, 15.98], [0.0, 14.9, 15.98], [0.0, 13.77, 16.46], [1.77, 11.95, 18.33], [0.0, 13.45, 18.81], [1.77, 10.81, 18.81], [1.77, 14.95, 19.28], [3.54, 13.17, 21.15], [1.75, 14.62, 21.63], [0.01, 12.01, 21.63], [0.03, 10.88, 22.1], [1.77, 14.37, 24.03], [6.99, 10.68, 24.61], [1.86, 13.23, 24.49], [1.92, 12.09, 24.96], [5.3, 1.88, 7.24], [3.54, 3.27, 7.64], [5.3, 0.7, 7.55], [5.3, 4.78, 7.89], [7.06, 3.13, 9.99], [5.3, 4.62, 10.33], [3.53, 1.98, 10.4], [3.53, 0.82, 10.8], [5.3, 4.31, 12.69], [3.53, 0.54, 13.16], [5.3, 3.17, 13.16], [5.3, 2.04, 13.64], [7.07, 0.22, 15.51], [5.3, 1.72, 15.98], [3.53, 4.36, 15.98], [3.53, 3.22, 16.46], [5.3, 1.4, 18.33], [3.53, 2.91, 18.81], [5.3, 0.27, 18.81], [5.3, 4.41, 19.28], [0.04, 2.63, 21.18], [5.33, 4.15, 21.62], [3.49, 1.5, 21.56], [3.5, 0.33, 21.94], [5.32, 3.97, 23.89], [3.58, 0.1, 24.25], [5.27, 2.78, 24.24], [5.23, 1.62, 24.58], [5.3, 7.15, 7.24], [3.54, 8.54, 7.64], [5.3, 5.98, 7.55], [5.3, 10.06, 7.89], [7.06, 8.4, 9.99], [5.3, 9.89, 10.33], [3.53, 7.25, 10.4], [3.53, 6.09, 10.8], [5.3, 9.58, 12.69], [3.53, 5.81, 13.16], [5.3, 8.45, 13.16], [5.3, 7.31, 13.64], [7.07, 5.49, 15.51], [5.3, 6.99, 15.98], [3.53, 9.63, 15.98], [3.53, 8.5, 16.46], [5.3, 6.68, 18.33], [3.53, 8.18, 18.81], [5.3, 5.54, 18.81], [5.3, 9.68, 19.28], [7.06, 7.84, 21.18], [5.32, 9.4, 21.64], [3.48, 6.74, 21.59], [3.46, 5.58, 22.02], [5.25, 9.2, 23.99], [3.54, 5.42, 24.33], [5.21, 8.01, 24.32], [5.19, 6.84, 24.64], [5.3, 12.42, 7.24], [3.54, 13.82, 7.64], [5.3, 11.25, 7.55], [5.3, 15.33, 7.89], [7.06, 13.68, 9.99], [5.3, 15.17, 10.33], [3.53, 12.52, 10.4], [3.53, 11.37, 10.8], [5.3, 14.85, 12.69], [3.53, 11.08, 13.16], [5.3, 13.72, 13.16], [5.3, 12.59, 13.64], [7.07, 10.76, 15.51], [5.3, 12.27, 15.98], [3.53, 14.9, 15.98], [3.53, 13.77, 16.46], [5.3, 11.95, 18.33], [3.53, 13.45, 18.81], [5.3, 10.81, 18.81], [5.3, 14.95, 19.28], [7.06, 13.15, 21.16], [5.33, 14.68, 21.61], [3.5, 12.01, 21.53], [3.47, 10.84, 21.91], [5.28, 14.51, 23.95], [3.5, 10.63, 24.25], [5.23, 13.28, 24.16], [5.2, 12.09, 24.31], [5.26, 12.17, 45.73], [2.99, 12.16, 46.51], [2.19, 10.19, 45.21], [6.65, 10.19, 45.07], [5.73, 14.14, 42.68], [3.17, 14.14, 42.8], [2.25, 12.16, 41.51], [6.75, 12.17, 41.49], [5.78, 12.16, 39.14], [3.22, 12.17, 39.16], [2.25, 10.18, 37.9], [6.75, 10.19, 37.88], [5.78, 14.13, 35.53], [3.22, 14.15, 35.55], [2.25, 12.16, 34.29], [6.75, 12.17, 34.27], [5.78, 12.16, 31.92], [3.22, 12.17, 31.94], [2.28, 10.19, 30.66], [6.79, 10.18, 30.76], [5.72, 14.0, 28.34], [3.16, 14.19, 28.25], [1.99, 12.18, 27.32], [6.6, 12.03, 27.11], [5.26, 0.3, 45.73], [2.99, 0.3, 46.51], [2.19, 14.14, 45.21], [6.65, 14.14, 45.07], [5.73, 2.28, 42.68], [3.17, 2.28, 42.8], [2.25, 0.3, 41.51], [6.75, 0.3, 41.49], [5.78, 0.29, 39.14], [3.22, 0.3, 39.16], [2.25, 14.14, 37.9], [6.75, 14.14, 37.88], [5.78, 2.27, 35.53], [3.22, 2.28, 35.55], [2.25, 0.3, 34.29], [6.75, 0.3, 34.27], [5.78, 0.29, 31.92], [3.22, 0.3, 31.94], [2.24, 14.15, 30.66], [6.75, 14.13, 30.67], [5.77, 2.26, 28.19], [3.22, 2.36, 28.41], [2.03, 0.46, 27.36], [6.66, 0.17, 27.14], [5.26, 4.26, 45.73], [2.99, 4.26, 46.51], [2.19, 2.28, 45.21], [6.65, 2.28, 45.07], [5.73, 6.23, 42.68], [3.17, 6.23, 42.8], [2.25, 4.25, 41.51], [6.75, 4.26, 41.49], [5.78, 4.25, 39.14], [3.22, 4.26, 39.16], [2.25, 2.27, 37.9], [6.75, 2.28, 37.88], [5.78, 6.23, 35.53], [3.22, 6.24, 35.55], [2.25, 4.25, 34.29], [6.75, 4.26, 34.27], [5.78, 4.25, 31.92], [3.22, 4.26, 31.94], [2.18, 2.28, 30.75], [6.71, 2.28, 30.61], [5.8, 6.34, 28.33], [3.23, 6.21, 28.36], [2.0, 4.27, 27.34], [6.61, 4.35, 27.06], [5.26, 8.21, 45.73], [2.99, 8.21, 46.51], [2.19, 6.23, 45.21], [6.65, 6.23, 45.07], [5.73, 10.19, 42.68], [3.17, 10.18, 42.8], [2.25, 8.21, 41.51], [6.75, 8.21, 41.49], [5.78, 8.2, 39.14], [3.22, 8.21, 39.16], [2.25, 6.23, 37.9], [6.75, 6.23, 37.88], [5.78, 10.18, 35.53], [3.22, 10.19, 35.55], [2.25, 8.21, 34.29], [6.75, 8.21, 34.27], [5.78, 8.2, 31.92], [3.22, 8.21, 31.94], [2.23, 6.23, 30.72], [6.75, 6.23, 30.68], [5.75, 10.15, 28.48], [3.18, 10.17, 28.27], [1.93, 8.12, 27.49], [6.63, 8.31, 27.07]], "largest_force_eV_per_A": 0.036}, "run_times": ["structure search with the learned potential PET-MAD and D3 (264 atoms): 697 s on 16 vCPUs (Intel Xeon).", "r²SCAN+rVV10 potentials and edges of a bulk crystal in our DFT code, 2 runs (4 atoms): 4 to 5 s each on 16 vCPUs (AMD EPYC, Intel Xeon).", "HSE06 band edges of a bulk crystal in our DFT code, 2 runs (4 atoms): 6 to 23 s each on 16 vCPUs (AMD EPYC, Intel Xeon).", "r²SCAN+rVV10 relaxation of a slab in our DFT code, 3 runs (96 to 264 atoms): 82 to 648 s each on 16 vCPUs (AMD EPYC, Intel Xeon).", "r²SCAN+rVV10 single point of a slab in our DFT code (264 atoms): 663 s on 60 vCPUs (Intel Xeon).", "r²SCAN+rVV10 single point of a slab in our DFT code, 2 runs (96 to 168 atoms): 99 to 133 s each on 16 vCPUs (AMD EPYC, Intel Xeon)."]}